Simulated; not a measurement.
{"formula": "AgMn3Cr8S16", "space_group": "R3m", "property": "plasma frequency and Fermi velocity", "method": {"name": "r²SCAN", "program": "The DFT code and BoltzTraP2 26.3.1", "known_error": "In our tests on 28 metals, its plasma frequencies missed the measured ones by 13% in the median and were mostly too high, most of all in the magnets Fe and FeSn, at 1.7 and 2.6 times the measured."}, "notes": ["BoltzTraP2 interpolated the bands from 132 irreducible k-points. The sums over the Fermi surface are at 300 K, without spin–orbit coupling. The plasma frequency is Drude's, unscreened. All electrons are taken to have one mean free path λ, which isn't calculated. Correlations that make electrons heavier are left out.", "These are the figures of the magnetic order that is given, and can change much with that order.", "The remaining notes are on the crystal's structure and ground state.", "Without a U, r²SCAN can turn an insulating sulfide or selenide with moments into a metal, as r²SCAN did GaV₄S₈ in our tests, though most such metals had no gap in HSE06 either.", "r²SCAN can give a metal moments that are too large, or that the real one lacks, and can choose the wrong order."], "caution": "The crystal's structure or ground state is in some doubt; see the notes after the results.", "values": {"plasma_frequency_eV": 0.95, "rms_fermi_velocity_1e5_m_per_s": 1.56, "resistivity_times_mean_free_path_1e-16_ohm_m2": 89.4, "lowest_plasma_frequency_eV": 0.7, "highest_plasma_frequency_eV": 1.05, "resistivity_times_mean_free_path_along_best_axis_1e-16_ohm_m2": 74.2, "resistivity_times_mean_free_path_along_worst_axis_1e-16_ohm_m2": 151, "spin_polarisation_of_current_percent": 100}, "structure": {"cell": {"a": 7.162, "c": 35.079}, "sites": [["Ag", "3a", 0, 0, 0.0001], ["Mn", "3a", 0, 0, 0.1252], ["Mn", "3a", 0, 0, 0.5006], ["Mn", "3a", 0, 0, 0.6257], ["Cr", "3a", 0, 0, 0.3141], ["Cr", "3a", 0, 0, 0.8126], ["Cr", "9b", 0.1651, 0.8349, 0.3961], ["Cr", "9b", 0.1661, 0.8339, 0.8961], ["S", "3a", 0, 0, 0.1931], ["S", "3a", 0, 0, 0.4332], ["S", "3a", 0, 0, 0.6935], ["S", "3a", 0, 0, 0.9302], ["S", "9b", 0.1522, 0.8478, 0.2695], ["S", "9b", 0.1524, 0.8476, 0.7695], ["S", "9b", 0.181, 0.819, 0.5227], ["S", "9b", 0.1853, 0.8147, 0.0241]], "relaxed_in": "r²SCAN", "starting_structure": "a guess, made by putting other elements into another crystal's structure, and relaxing or resizing it with learned potentials"}, "ground_state": {"method": "r²SCAN", "program": "dft", "energy_above_hull_meV_per_atom": 0, "magnetic_order": "ferromagnetic"}, "notes_on_the_results": {"notes": ["The plasma frequency is 1.05 eV in the ab plane and 0.70 along c, with a root mean square of 0.95.", "The resistivity times λ is 74.2 × 10⁻¹⁶ Ω m² in the ab plane and 151 along c, with a harmonic mean of 89.4.", "The mean plasma frequency is 0.95 eV for the majority spin and 0.00 eV for the minority spin, which add in squares. In these sums the two spins have 0.26 and 0.00 states per eV and atom. With one relaxation time, the current's spin polarisation is 100%, in favour of the majority spin.", "The remaining notes are on the crystal's structure and ground state.", "The Mn ions lie on a symmetry axis and, by a rough count from the net moment, may have their d level partly filled, and no run started from a Jahn–Teller distortion that alternates from ion to ion. So r²SCAN could have missed a gap that needs such a distortion, or an order of the orbitals or charges.", "The ground state's Fermi level lies about 0.2 eV below a gap of about 1.1 eV, with 1 hole between them for every 28 atoms."]}, "run_times": {"this_property": ["r²SCAN single point with band energies, 7 runs (28 atoms, 196 k-points, spin-polarised): from 94 s (bands at 28 k-points) to 4.2 min (bands at 160 k-points) on 16 vCPUs (AMD EPYC), summing to 22 min.", "BoltzTraP2, band interpolation and Boltzmann transport, 3 runs (28 atoms): from 2 s (9 bands, 28 irreducible k-points) to 2 s (9 bands, 132 irreducible k-points) on 4 vCPUs (AMD EPYC), summing to 6 s.", "Together these used 5.8 vCPU-hours."]}}